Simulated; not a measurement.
{"formula": "Sr5W2N7", "space_group": "P-1", "property": "elastic stiffness", "method": {"name": "r²SCAN, from the stresses under strains of about 1% with the atoms relaxed, at 0 K", "program": "dft", "known_error": "In our tests of r²SCAN on semiconductors and insulators without moments, the bulk modulus was typically 6% from the measured one (167 crystals), and the shear modulus 4%, mostly too high (57)."}, "notes": ["The constants are the independent ones, in Voigt's notation, with x along a and y in the plane of a and b.", "The first three moduli are a polycrystal's, as Hill's means of Reuss's and Voigt's bounds, and they give the sound speeds and the Debye temperature. The hydrostatic bulk modulus is a single crystal's, in the limit of zero pressure. The minimum conductivity is Cahill's estimate of what vibrations alone would carry in the same solid fully disordered, at high temperature, and isn't the crystal's.", "An elastically stable crystal can still have unstable vibrations.", "The values leave out spin–orbit coupling.", "The remaining notes are on the crystal's structure and ground state.", "The gap in r²SCAN is typically 20 to 30% too narrow, by our tests."], "structure": {"cell": {"a": 6.466, "b": 9.338, "c": 9.346, "alpha": 64.42, "beta": 83.8, "gamma": 89.22}, "sites": [["Sr", "2i", 0.0968, 0.2074, 0.4243], ["Sr", "2i", 0.2041, 0.4153, 0.6487], ["Sr", "2i", 0.239, 0.0125, 0.0539], ["Sr", "2i", 0.345, 0.5926, 0.178], ["Sr", "2i", 0.401, 0.8471, 0.74], ["W", "2i", 0.0794, 0.3533, 0.026], ["W", "2i", 0.3787, 0.7848, 0.416], ["N", "2i", 0.0239, 0.5483, 0.8274], ["N", "2i", 0.088, 0.8115, 0.9601], ["N", "2i", 0.1488, 0.6731, 0.401], ["N", "2i", 0.2688, 0.9478, 0.4618], ["N", "2i", 0.3503, 0.2944, 0.043], ["N", "2i", 0.4542, 0.1337, 0.7806], ["N", "2i", 0.466, 0.3476, 0.4197]], "relaxed_in": "r²SCAN", "starting_structure": "a guess, made by putting other elements into another crystal's structure, and relaxing or resizing it with learned potentials"}, "values": {"bulk_modulus_GPa": 74.3, "shear_modulus_GPa": 35.2, "young_modulus_GPa": 91.2, "poisson_ratio": 0.3, "elastically_stable": true, "elastic_constants_GPa": {"C11": 137, "C12": 47.7, "C13": 52.0, "C22": 131, "C23": 48.7, "C33": 129, "C44": 34.8, "C55": 27.1, "C66": 39.7, "C14": 6.1, "C15": 10.4, "C16": -7.0, "C24": -5.7, "C25": 11.4, "C26": -11.5, "C34": 6.0, "C35": 8.1, "C36": -1.0, "C45": 5.0, "C46": 1.5, "C56": 5.2}, "density_g_per_cm3": 5.94, "hydrostatic_bulk_modulus_GPa": 71.5, "bulk_modulus_bounds_GPa": [71.5, 77.1], "shear_modulus_bounds_GPa": [33.5, 36.9], "universal_anisotropy_index": 0.58, "bulk_over_shear_modulus": 2.11, "young_moduli_along_x_y_z_GPa": [107, 98.7, 99.4], "linear_compressibilities_along_x_y_z_per_TPa": [4.44, 5.13, 4.42], "longitudinal_sound_speed_km_per_s": 4.52, "transverse_sound_speed_km_per_s": 2.44, "mean_sound_speed_km_per_s": 2.72, "debye_temperature_K": 309, "minimum_lattice_thermal_conductivity_W_per_m_K": 0.76}, "ground_state": {"method": "r²SCAN", "program": "dft", "energy_above_hull_meV_per_atom": 0, "magnetic_order": "none"}, "run_times": {"this_property": ["r²SCAN relaxation in a fixed cell for the elastic constants, 13 runs (28 atoms, 45 k-points): from 17 s (3 steps) to 73 s (6 steps) on 16 vCPUs, summing to 9.2 min."]}}